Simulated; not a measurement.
{"series": "Adsorption of NHx on hydroxylated wurtzite ZnO(0001), with 5.6 bridging OH per nm²", "what_changes": "the number of H", "about": "These values are gathered from the members' own records, and the series may have further members that aren't given here. A pair of members is compared in the methods that have both. The methods disagree on it if two put it in opposite orders, each by more than any stated margin, and it's otherwise too close to tell if one is within that margin. Signs are counted likewise. A percentage is null where the mean size is within the margin. Agreement between methods doesn't show that they're right.", "quantities": [{"quantity": "adsorption energy, in eV", "methods_and_checks": ["Plane-wave PAW DFT, with one adsorbate in a periodic slab's cell. A learned potential proposed the poses, r²SCAN+rVV10 relaxed the best, and the other functionals took its lowest structure, which they relaxed again on metals and left as it was elsewhere, so another form may be lower in them. Each value is for the lowest structure found in which the adsorbate stays whole, counted from the clean slab and the free adsorbate, and is negative for binding. A member that reacted in every start, or in effect in its lowest structure, is missing. Reactions weren't searched for and no barrier was calculated, so a member with no remark on a lower product may be only metastable too. Members can also differ in their cell, as each one's coverage shows, and unlike surfaces in their slab's thickness and in how fully they're ended."], "members": [{"member": "N", "note": "0.9 per nm²; N bonded to the surface's O at 1.39 Å, with 4 Zn–O bonds of the slab opened; its class is unchecked against measurements", "r²SCAN+rVV10": -1.82, "rev-vdW-DF2": -2.22, "RPBE-D3": -2.1, "HSE06-D3": -1.89, "ωB97M-V": -1.58}, {"member": "NH2", "note": "0.9 per nm²; N bonded to the surface's Zn at 2.06 Å; its class is unchecked against measurements; its own record has a doubt", "r²SCAN+rVV10": -0.93, "rev-vdW-DF2": -1.1, "RPBE-D3": -1.1, "HSE06-D3": -0.24}, {"member": "NH3", "note": "0.9 per nm²; N bonded to the surface's Zn at 2.03 Å, hydrogen-bonded, with 4 Zn–O bonds of the slab opened; its class is unchecked against measurements", "r²SCAN+rVV10": -1.08, "rev-vdW-DF2": -1.12, "RPBE-D3": -1.34, "HSE06-D3": -1.22, "ωB97M-V": -1.0}], "agreement": {"margin": 0.05, "all methods": {"on_each_member's_sign": {"agree": 3, "disagree": 0}, "on_each_pair's_order": {"agree": 2, "disagree": 0, "too_close_to_tell": 1}}, "rev-vdW-DF2 against r²SCAN+rVV10": {"on_each_member's_sign": {"agree": 3, "disagree": 0}, "on_each_pair's_order": {"agree": 2, "disagree": 0, "too_close_to_tell": 1}, "mean_difference": -0.203, "mean_absolute_difference_as_percent_of_the_mean_size": 15.9, "mean_absolute_difference_in_changes_between_members_as_percent_of_their_mean_size": 40.4}, "RPBE-D3 against r²SCAN+rVV10": {"on_each_member's_sign": {"agree": 3, "disagree": 0}, "on_each_pair's_order": {"agree": 3, "disagree": 0}, "mean_difference": -0.237, "mean_absolute_difference_as_percent_of_the_mean_size": 18.5, "mean_absolute_difference_in_changes_between_members_as_percent_of_their_mean_size": 12.4}, "HSE06-D3 against r²SCAN+rVV10": {"on_each_member's_sign": {"agree": 3, "disagree": 0}, "on_each_pair's_order": {"agree": 3, "disagree": 0}, "mean_difference": 0.16, "mean_absolute_difference_as_percent_of_the_mean_size": 23.5, "mean_absolute_difference_in_changes_between_members_as_percent_of_their_mean_size": 93.3}, "ωB97M-V against r²SCAN+rVV10": {"on_each_member's_sign": {"agree": 2, "disagree": 0}, "on_each_pair's_order": {"agree": 1, "disagree": 0}, "mean_difference": 0.16, "mean_absolute_difference_as_percent_of_the_mean_size": 11.0, "mean_absolute_difference_in_changes_between_members_as_percent_of_their_mean_size": 21.6}}}]}